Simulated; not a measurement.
{"series": "Pairs of an interstitial C with a defect on a site of Si in 4H-SiC, at the charge +1", "what_changes": "the partner", "about": "These values are gathered from the members' own records, and the series may have further members that aren't given here. A pair of members is compared in the methods that have both. The methods disagree on it if two put it in opposite orders, each by more than any stated margin, and it's otherwise too close to tell if one is within that margin. Signs are counted likewise. A percentage is null where the mean size is within the margin. Agreement between methods doesn't show that they're right.", "quantities": [{"quantity": "the relaxation volume with the Fermi level tied to the conduction band's edge, in Å³", "methods_and_checks": ["Plane-wave PAW DFT, from supercells' stresses, with each method on its own lattice. Against measurements, and as a share of their mean size, HSE06 missed the volumes of 12 dopants in Si, Ge, GaAs and diamond by 20% on average, the pressure shifts of 16 levels in Si, Ge, GaAs and InP by 19%, and the traceless dipoles of 6 defects in Si and diamond by 26%, with every clear sign right. Most of those levels' shifts are largely the band's own. No other host was checked, and so no oxide or nitride."], "members": [{"member": "Al on a site of Si", "HSE06": 14.3, "DD-r²SCAN": 14.4, "r²SCAN": 14.5}, {"member": "As on a site of Si", "note": "In the search this pair lay above its separated parts at every Fermi level, so it isn't bound, and would last only while they can't move.", "HSE06": 15.4, "DD-r²SCAN": 15.6, "r²SCAN": 15.9}, {"member": "B on a site of Si", "HSE06": 2.4, "DD-r²SCAN": 2.6, "r²SCAN": 2.7}, {"member": "C on a site of Si", "HSE06": 0.8, "DD-r²SCAN": 1.1, "r²SCAN": 1.2}, {"member": "Ga on a site of Si", "HSE06": 15.2, "DD-r²SCAN": 15.3, "r²SCAN": 15.4}, {"member": "P on a site of Si", "HSE06": 10.8, "DD-r²SCAN": 11.1, "r²SCAN": 11.2}, {"member": "Sc on a site of Si", "HSE06": 19.6, "DD-r²SCAN": 19.9, "r²SCAN": 19.8}, {"member": "vanadium on a site of Si", "HSE06": 12.7, "DD-r²SCAN": 13.1, "r²SCAN": 13.1}], "agreement": {"margin": 0.7, "all methods": {"on_each_member's_sign": {"agree": 8, "disagree": 0}, "on_each_pair's_order": {"agree": 27, "disagree": 0, "too_close_to_tell": 1}}, "DD-r²SCAN against HSE06": {"on_each_member's_sign": {"agree": 8, "disagree": 0}, "on_each_pair's_order": {"agree": 27, "disagree": 0, "too_close_to_tell": 1}, "mean_difference": 0.237, "mean_absolute_difference_as_percent_of_the_mean_size": 2.1, "mean_absolute_difference_in_changes_between_members_as_percent_of_their_mean_size": 1.7}, "r²SCAN against HSE06": {"on_each_member's_sign": {"agree": 8, "disagree": 0}, "on_each_pair's_order": {"agree": 27, "disagree": 0, "too_close_to_tell": 1}, "mean_difference": 0.325, "mean_absolute_difference_as_percent_of_the_mean_size": 2.9, "mean_absolute_difference_in_changes_between_members_as_percent_of_their_mean_size": 1.8}}}]}